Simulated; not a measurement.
{"formula": "SrNiPN", "space_group": "P4/nmm", "property": "plasma frequency and Fermi velocity", "method": {"name": "r²SCAN", "program": "The DFT code and BoltzTraP2 26.3.1", "known_error": "In our tests on 28 metals, its plasma frequencies missed the measured ones by 13% in the median and were mostly too high, most of all in the magnets Fe and FeSn, at 1.7 and 2.6 times the measured."}, "notes": ["BoltzTraP2 interpolated the bands from 405 irreducible k-points. The sums over the Fermi surface are at 300 K, without spin–orbit coupling. The plasma frequency is Drude's, unscreened. All electrons are taken to have one mean free path λ, which isn't calculated. Correlations that make electrons heavier are left out."], "structure": {"origin_choice": 2, "cell": {"a": 3.79, "c": 8.279}, "sites": [["Sr", "2c", 0.25, 0.25, 0.3411], ["Ni", "2a", 0.75, 0.25, 0], ["P", "2c", 0.25, 0.25, 0.8518], ["N", "2c", 0.25, 0.25, 0.6531]], "relaxed_in": "r²SCAN", "starting_structure": "a guess, made by putting other elements into another crystal's structure, and relaxing or resizing it with learned potentials"}, "values": {"plasma_frequency_eV": 3.65, "rms_fermi_velocity_1e5_m_per_s": 4.42, "resistivity_times_mean_free_path_1e-16_ohm_m2": 16.6, "lowest_plasma_frequency_eV": 1.75, "highest_plasma_frequency_eV": 4.29, "resistivity_times_mean_free_path_along_best_axis_1e-16_ohm_m2": 12.0, "resistivity_times_mean_free_path_along_worst_axis_1e-16_ohm_m2": 69.3}, "ground_state": {"method": "r²SCAN", "program": "dft", "energy_above_hull_meV_per_atom": 0, "magnetic_order": "none"}, "notes_on_the_results": {"notes": ["The plasma frequency is 4.29 eV in the ab plane and 1.75 along c, with a root mean square of 3.65. On their own k-mesh, these sums have 0.39 states per eV and atom at the Fermi level.", "The resistivity times λ is 12.0 × 10⁻¹⁶ Ω m² in the ab plane and 69.3 along c, with a harmonic mean of 16.6."]}, "run_times": {"this_property": ["r²SCAN single point with band energies, 2 runs (8 atoms, 384 k-points): 11 s (bands at 72 k-points) and 16 s (bands at 168 k-points) on 4 vCPUs (AMD EPYC).", "r²SCAN single point with band energies, 3 runs (8 atoms, 384 k-points): from 6 s (bands at 405 k-points) to 14 s (bands at 320 k-points) on 16 vCPUs (AMD EPYC), summing to 29 s.", "BoltzTraP2, band interpolation and Boltzmann transport, 3 runs (8 atoms, 4 bands): from 3 s (72 irreducible k-points) to 4 s (405 irreducible k-points) on 4 vCPUs (Intel Xeon), summing to 10 s.", "Together these used 10 vCPU-minutes."]}}